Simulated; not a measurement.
{"formula": "Ti2Ta3Ge3", "space_group": "P6_3/mcm", "property": "Bader charges", "method": {"name": "r²SCAN, with Bader's analysis of the density", "program": "our DFT code", "known_error": "In our tests on over 100 crystals, our DFT code's and VASP's mean charges of an element differed by 0.01 e in the median, and by about 0.3 e at most, in perchlorates, where our DFT code's match a calculation with all the electrons."}, "notes": ["A Bader charge is not an oxidation state: in a salt it's usually smaller, and in an alloy it also counts how the atoms share the space.", "Our own script averages the atoms' charges, and gives any maximum of the density on a bond between two like atoms of a non-metal or metalloid to those atoms.", "Electrons between the atoms, as in an electride, count as an atom's unless the density has a maximum there.", "The values leave out spin–orbit coupling."], "values": {"mean_charges_e": {"Ti": 1.13, "Ta": 0.69, "Ge": -1.45}, "mean_basin_volumes_Å3": {"Ti": 10.2, "Ta": 16.8, "Ge": 19.2}}, "structure": {"cell": {"a": 7.575, "c": 5.173}, "sites": [["Ti", "4d", "1/3", "2/3", 0], ["Ta", "6g", 0.231, 0, 0.25], ["Ge", "6g", 0.5967, 0, 0.25]], "relaxed_in": "r²SCAN", "starting_structure": "a guess, made by putting other elements into another crystal's structure, and relaxing or resizing it with learned potentials"}, "ground_state": {"method": "r²SCAN", "program": "our DFT code", "energy_above_hull_meV_per_atom": 30, "magnetic_order": "none"}, "run_times": {"this_property": ["Our DFT code, r²SCAN single point with Bader charges (16 atoms, 490 k-points): 53 s on 4 vCPUs (AMD EPYC)."]}}